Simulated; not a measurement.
{"property": "cleavage with guests", "host": "Ir", "host_structure": "fcc", "plane": "(1 1 1)", "guest": "Cu on Ir sites", "coverage": "3.91 per nm², which is 1 in 4 of the plane's own cells", "series": ["The cleavage of fcc Ir on (1 1 1), with guests on Ir sites, 1 in 4 cells", "The cleavage of fcc Ir on (1 1 1), with Cu on Ir sites"], "definition": "The guests lie in an ordered sheet at the cut. The work of separation is the energy to part the crystal at a cut, per unit area, and so is the sum of the two new faces' energies. The rigid one moves the two sides apart with no atom relaxed, and the traction is its slope with the opening. The relaxed work's change for each guest is the guest's energy on the new face less that in the crystal, which is the segregation energy in Rice and Wang's theory of embrittlement. A negative one weakens the crystal. The number of guests is fixed, as in a fast fracture, and every cell is neutral. The relaxed work takes them from their lowest form in the crystal to their lowest on a face, and the rigid one parts the crystal as it has relaxed around them. The rigid values are those of one cut. The cut one layer further along, or one that leaves the guests on the other half, can be weaker. Other defects of the same atoms in the crystal, such as an interstitial guest beside a vacancy, weren't searched, and may be lower. The z axis is the plane's normal, so a slab's upper face is (1 1 1).", "method": "r²SCAN in VASP 6.6.1 (a patched build), on 28 sites that are 15.5 Å thick, in a cell of 5.44 × 5.44 Å at 60°, with about 12.5 Å of vacuum once they're apart. The learned potential PET-MAD ranked the plane's cuts, of which r²SCAN's lowest was taken, and searched the clean faces for a reconstruction in this cell. It then relaxed the guest from the faces' outermost Ir sites, and from each sort of Ir site in the crystal, in 22 relaxations. r²SCAN relaxed the lowest forms, and every value and structure here is DFT's. In the crystal the plane's lattice and the cell's lean were held, and its height relaxed on the coarser mesh, so the traction at no opening isn't quite zero. The guest was given no moment of its own in its relaxations. In the guest's relaxations, the host's own atoms were given moments only on a face whose clean form has some. Proposed forms in which a layer peels off, or a whole dense plane of a clean face slides onto other sites, were left out, since in a metastable crystal they begin another phase. The slab's middle, with 4 of its atoms, was held as in the crystal. The rest was relaxed on 25 k-points, and the energy is on 75 k-points, with Methfessel–Paxton smearing of 0.16 eV and, where its faces differ, a dipole correction. A relaxation had that only if the slab has a gap and its two vacuum levels differ by over 1 eV. The closed cell has the same points in the plane, and its cut was opened by lengthening its third vector, with fewer points along that as it opens, which can move the curve's tail by up to 3% of the work. All values are from plane waves to 600 eV and the PAW datasets Ir_sv_GW and Cu_GW. Stresses were corrected for the basis's Pulay stress. Moments, parallel on each face, were tried on any d elements among the atoms that lose bonds. A magnetic state is given if it's over 4 meV lower, so where moments are just setting in, a traction can be too high by a few per cent of the peak. PBEsol, RPBE and r²SCAN+rVV10 repeated the key energies, and the traction at r²SCAN's peak, as single points on its structures, strained to their own lattices, but for r²SCAN+rVV10, which is on r²SCAN's. The other functionals had the starting moments of r²SCAN's magnetic states, and tried no others. Bader's charges are from critic2. Neighbours are listed out to 3.32 Å, or to 1.22 times the nearest one's distance if that is more, and gaps are those on the k-mesh. There is no spin–orbit coupling, zero-point motion or temperature.", "known_errors": "On the cases calculated so far, the main method missed its check against published measurements, most of them taken from abstracts or at second hand: against solutes' measured enthalpies of segregation to elements' surfaces, the sign was right in 63 of 69. The size was off by 85% (0.33 eV) at the median of 30, and typically 1.7 times the measured one, and the order was right in 87% of the pairs whose measurements differ by over 30%. In a few tests, a finer k-mesh, a thicker slab or single points in a second code, our DFT code, moved a guest's change in the relaxed work by about 0.01 eV, or under 1% of its cell's work. A harder search of 9 random cases moved none by over 0.01 eV. Those forms are included, but a face, or a guest on a site, may have a lower one too. The changes in the rigid work and the traction depend far more on the guest's form, and on how it lies to the cut: with N in AlN, two equally low forms give the first as 0.0 and −1.0 eV. ", "change_in_the_relaxed_work_eV_per_guest": {"r2SCAN": -0.18, "PBEsol": -0.24, "RPBE": -0.24, "r2SCAN+rVV10": -0.23}, "agreement_on_that_change": "The methods agree on the sign. They span 0.06 eV, or 27% of their mean size.", "change_in_the_relaxed_work_percent": {"r2SCAN": -2.2, "PBEsol": -2.8, "RPBE": -3.6, "r2SCAN+rVV10": -2.5}, "change_in_the_rigid_work_eV_per_guest": {"r2SCAN": -0.16, "PBEsol": -0.22, "RPBE": -0.21, "r2SCAN+rVV10": -0.22}, "change_in_the_peak_traction_percent": {"r2SCAN": -5.8, "PBEsol": -6.4, "RPBE": -7.1, "r2SCAN+rVV10": -5.7}, "agreement_on_the_traction's_change": "The methods agree on the sign. They span 1.4 percentage points, or 22% of their mean size.", "relaxed_work_of_separation_J_per_m2": {"with_guests": {"r2SCAN": 4.93, "PBEsol": 5.18, "RPBE": 4.0, "r2SCAN+rVV10": 5.75}, "clean": {"r2SCAN": 5.04, "PBEsol": 5.33, "RPBE": 4.15, "r2SCAN+rVV10": 5.9}}, "peak_traction_GPa": {"with_guests": {"r2SCAN": 40.0, "PBEsol": 41.9, "RPBE": 34.7, "r2SCAN+rVV10": 42.5}, "clean": {"r2SCAN": 42.5, "PBEsol": 44.7, "RPBE": 37.3, "r2SCAN+rVV10": 45.1}}, "cut": {"bonds_broken_in_the_cell": "12 Ir–Ir of 2.72 Å", "outermost_atoms": "4 Ir on both faces", "gap_between_its_atomic_planes_ang": 2.22}, "perfect_crystal_r2SCAN": {"space_group": "Fm-3m (225)", "conventional_cell_to_which_the_indices_refer": {"a_ang": 3.843}, "atoms": [{"element": "Ir", "neighbours_ang": "12 Ir at 2.718", "bader_charge_e": 0.0}]}, "guest_in_the_crystal_r2SCAN": {"distance_from_the_cut's_middle_ang": 1.1, "neighbours_ang": "6 Ir at 2.707, 6 Ir at 2.718", "bader_charge_e": 0.42, "expansion_along_the_normal_ang": -0.03, "starts_on_the_coarser_mesh": [{"start": "one of the search's", "ended": "as the one given"}], "structure": {"cell_ang": [[5.435, 0.0, 0.0], [2.718, 4.707, 0.0], [-2.718, -1.569, 15.508]], "atoms_ang": ["Ir 1.359 0.785 1.075", "Ir 2.719 1.570 3.315", "Ir 4.077 2.354 5.530", "Ir 5.437 3.139 7.759", "Ir 6.794 3.923 9.979", "Ir 8.151 4.706 12.197", "Ir 2.715 3.140 1.096", "Ir 4.077 3.922 3.315", "Ir 5.437 4.706 5.533", "Ir 6.794 5.490 7.759", "Ir 8.154 6.276 9.977", "Ir 9.512 7.064 12.197", "Ir 10.871 7.845 14.400", "Ir 4.077 0.782 1.096", "Ir 5.435 1.570 3.315", "Ir 6.794 2.356 5.533", "Ir 8.151 3.139 7.759", "Ir 9.512 3.924 9.977", "Ir 10.873 4.706 12.197", "Ir 12.230 5.492 14.400", "Ir 5.438 3.140 1.096", "Ir 6.794 3.923 3.313", "Ir 8.151 4.706 5.533", "Ir 9.512 5.492 7.762", "Ir 10.870 6.276 9.977", "Ir 12.230 7.061 12.217", "Ir 13.589 7.845 14.400", "Cu 9.512 5.492 14.400"]}}, "guest_on_a_face_r2SCAN": {"face": "upper", "height_over_the_host's_outermost_atom_ang": 0.11, "neighbours_ang": "6 Ir at 2.720, 3 Ir at 2.752", "bader_charge_e": 0.36, "work_function_eV": {"upper_face": 5.38, "lower_face": 5.54}, "starts_on_the_coarser_mesh": [{"start": "one of the search's", "ended": "as the one given"}], "structure": {"cell_ang": [[5.435, 0.0, 0.0], [2.718, 4.707, 0.0], [0.0, 0.0, 25.8]], "atoms_ang": ["Ir 1.359 0.784 6.302", "Ir 2.718 1.569 8.464", "Ir 4.077 2.353 10.680", "Ir 5.436 3.138 12.907", "Ir 6.795 3.922 15.116", "Ir 8.158 4.710 17.337", "Ir 2.719 3.137 6.302", "Ir 4.077 3.922 8.464", "Ir 5.435 4.707 10.674", "Ir 6.795 5.492 12.907", "Ir 8.155 6.275 15.138", "Ir 9.512 7.055 17.337", "Ir 10.868 7.847 19.495", "Ir 4.077 0.786 6.302", "Ir 5.435 1.569 8.464", "Ir 6.795 2.353 10.674", "Ir 8.153 3.138 12.907", "Ir 9.512 3.924 15.138", "Ir 10.867 4.710 17.337", "Ir 12.230 5.487 19.495", "Ir 5.434 3.137 6.302", "Ir 6.795 3.922 8.463", "Ir 8.154 4.707 10.674", "Ir 9.512 5.492 12.907", "Ir 10.870 6.275 15.138", "Ir 12.230 7.061 17.356", "Ir 13.593 7.847 19.495", "Cu 9.512 5.492 19.602"]}}, "clean_slab_r2SCAN": {"work_function_eV": 5.52, "largest_move_from_the_crystal's_sites_ang": 0.06}, "rigid_opening_with_guests_r2SCAN": {"columns": ["opening_ang", "energy_J_per_m2", "traction_GPa"], "rows": ["0 | 0.0 | 0.4", "0.25 | 0.52 | 34.3", "0.45 | 1.285 | 40.0", "0.65 | 2.067 | 37.3", "0.9 | 2.906 | 29.7", "1.4 | 4.006 | 15.3", "2.2 | 4.72 | 4.56", "apart | 5.014 | –"]}, "rigid_opening_clean_r2SCAN": {"columns": ["opening_ang", "energy_J_per_m2", "traction_GPa"], "rows": ["0 | 0.0 | 0.13", "0.25 | 0.559 | 36.9", "0.45 | 1.374 | 42.5", "0.65 | 2.193 | 38.8", "0.9 | 3.059 | 30.3", "1.4 | 4.162 | 15.0", "2.2 | 4.844 | 4.21", "apart | 5.117 | –"]}, "run_times": ["r²SCAN relaxation of the crystal, in VASP (1 atoms): 229 s on 16 vCPUs (AMD EPYC).", "a search of cuts and their faces on the learned potential PET-MAD (7 atoms): 72 s on 16 vCPUs (Intel Xeon).", "r²SCAN relaxation of a slab, in VASP (7 atoms): 129 s on 16 vCPUs (AMD EPYC).", "r²SCAN trial of moments, in VASP (7 atoms): 237 s on 16 vCPUs (Intel Xeon).", "r²SCAN relaxation of a slab, from a shake, in VASP (7 atoms): 463 s on 16 vCPUs (Intel Xeon).", "a search of faces in a wider cell on the learned potential PET-MAD (28 atoms): 228 s on 16 vCPUs (AMD EPYC).", "r²SCAN relaxation of a slab, in VASP, 2 runs (28 atoms): 318 to 970 s each on 32 vCPUs (AMD EPYC).", "r²SCAN trial of moments, in VASP (28 atoms): 802 s on 32 vCPUs (AMD EPYC).", "r²SCAN relaxation of a slab, from a shake, in VASP (28 atoms): 2,228 s on 32 vCPUs (AMD EPYC).", "a search of a guest's sites on the learned potential PET-MAD (28 atoms): 78 s on 16 vCPUs (AMD EPYC).", "r²SCAN single point of the closed cell, in VASP, 3 runs (28 atoms): 291 to 1,333 s each on 32 vCPUs (AMD EPYC).", "r²SCAN single point of a slab, in VASP, 4 runs (28 atoms): 867 to 3,010 s each on 32 vCPUs (AMD EPYC, Intel Xeon).", "r²SCAN single point of a partly opened cut, in VASP, 12 runs (28 atoms): 610 to 1,535 s each on 32 vCPUs (AMD EPYC, Intel Xeon).", "PBEsol relaxation of the crystal, in VASP (1 atoms): 30 s on 16 vCPUs (AMD EPYC).", "PBEsol single point of the closed cell, in VASP, 2 runs (28 atoms): 295 to 490 s each on 32 vCPUs (AMD EPYC).", "PBEsol single point of a slab, in VASP, 4 runs (28 atoms): 320 to 1,126 s each on 32 vCPUs (AMD EPYC, Intel Xeon).", "PBEsol single point of a partly opened cut, in VASP, 2 runs (28 atoms): 283 to 558 s each on 32 vCPUs (AMD EPYC, Intel Xeon).", "RPBE relaxation of the crystal, in VASP (1 atoms): 33 s on 16 vCPUs (AMD EPYC).", "RPBE single point of the closed cell, in VASP, 2 runs (28 atoms): 279 to 500 s each on 32 vCPUs (AMD EPYC).", "RPBE single point of a slab, in VASP, 4 runs (28 atoms): 313 to 1,160 s each on 32 vCPUs (AMD EPYC, Intel Xeon).", "RPBE single point of a partly opened cut, in VASP, 2 runs (28 atoms): 412 to 532 s each on 32 vCPUs (AMD EPYC).", "r²SCAN+rVV10 single point of the closed cell, in VASP, 2 runs (28 atoms): 389 to 1,039 s each on 32 vCPUs (Intel Xeon).", "r²SCAN+rVV10 single point of a slab, in VASP, 4 runs (28 atoms): 949 to 1,772 s each on 32 vCPUs (AMD EPYC, Intel Xeon).", "r²SCAN+rVV10 single point of a partly opened cut, in VASP, 2 runs (28 atoms): 929 to 936 s each on 32 vCPUs (Intel Xeon).", "r²SCAN relaxation of the crystal with its guest, in VASP (28 atoms): 716 s on 32 vCPUs (AMD EPYC)."]}